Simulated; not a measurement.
{"formula": "AcSi7P10", "space_group": "P1", "property": "orbital make-up of the electronic states", "method": {"name": "r²SCAN, with Löwdin's projections of the states", "program": "our DFT code", "known_error": "In our tests on 61 crystals, our DFT code and VASP agreed within 0.05 eV on a centre and 1 point on a share nine times in ten, but another choice of orbitals often changes a share by 10 to 60% of itself, and typically moves a centre by 0.1 eV, or by 0.3 for an early metal's d and 0.7 for a metal's p."}, "notes": ["Our DFT code projects the states on free atoms' orbitals, made orthogonal by Löwdin's method, and our own script averages over energy, so counts and shares are approximate.", "A shell's centre is the mean energy of the middle 80% of its filled states, over all its element's atoms, and its marks are the means around their 10% and 90% points. Its count includes its share of the bonds, so a formally empty shell has one too.", "Energies are from the Fermi level, and states are counted down to −12 eV, or −17 for Ac 6d, Si 3p and P 3p. A shell may have gaps between its marks, so its centre is a mean and needn't be a level. Weight in a distant band can pull a mark far out, and the centre too.", "Densities of states are of both spins, and are converged to about 5%, except beside narrow peaks and in dips. Those at the Fermi level are averaged over about 0.1 eV, so beside a steep edge they take in its tail.", "The rest of the states lies in shells that aren't named, such as most elements' outer s, or in no orbital, as between the atoms. Most metals' empty p shells aren't projected on, so their neighbours' counts and shares take in part of that weight.", "The d shell of Ac is wide enough to take in part of the neighbours' states, so its weight in the filled states and at the Fermi level can be too high.", "The f shell of Ac is empty in the free atom, so its count is mixed in from other states, and its weight in the filled states and at the Fermi level depends much on the projection.", "The values leave out spin–orbit coupling."], "structure": {"cell": {"a": 6.129, "b": 8.085, "c": 8.099, "alpha": 107, "beta": 98.61, "gamma": 105.2}, "sites": [["Ac", "1a", 0.0053, 0.0008, -0.0043], ["Si", "1a", 0.0389, 0.8218, 0.4412], ["Si", "1a", 0.2343, 0.5823, 0.0784], ["Si", "1a", 0.412, 0.2919, 0.7289], ["Si", "1a", 0.4828, 0.6386, 0.5203], ["Si", "1a", 0.571, 0.0092, 0.3562], ["Si", "1a", 0.6631, 0.3815, 0.1611], ["Si", "1a", 0.9457, 0.4582, 0.6122], ["P", "1a", 0.0941, 0.3454, 0.8121], ["P", "1a", 0.2046, 0.726, 0.645], ["P", "1a", 0.2713, 0.0887, 0.4413], ["P", "1a", 0.3458, 0.4259, 0.2454], ["P", "1a", 0.4513, 0.844, 0.0705], ["P", "1a", 0.5302, 0.152, 0.9054], ["P", "1a", 0.6681, 0.5532, 0.7251], ["P", "1a", 0.7539, 0.9045, 0.5562], ["P", "1a", 0.8365, 0.2513, 0.3349], ["P", "1a", 0.9144, 0.6433, 0.1534]], "relaxed_in": "r²SCAN", "starting_structure": "a guess, made by putting other elements into another crystal's structure, and relaxing or resizing it with learned potentials"}, "values": {"filled_shells": {"Ac 6d": {"electrons_per_atom": 1.8, "centre_eV": -4.3, "lower_mark_eV": null, "upper_mark_eV": -1.3}, "Ac 5f": {"electrons_per_atom": 0.4, "centre_eV": -3.74, "lower_mark_eV": -8.9, "upper_mark_eV": -1.7}, "Si 3p": {"electrons_per_atom": 2.5, "centre_eV": null, "lower_mark_eV": null, "upper_mark_eV": -3.1}, "P 3p": {"electrons_per_atom": 3.7, "centre_eV": -4.71, "lower_mark_eV": -9.0, "upper_mark_eV": -2.2}}, "states_at_the_fermi_level_per_eV_per_atom": 0.22, "mean_states_per_eV_per_atom_in_ranges_from_the_fermi_level": {"−1.5 to 0 eV": 0.037, "−0.3 to 0 eV": 0.15, "0 to 0.3 eV": 0.26, "0 to 1.5 eV": 0.44}, "shares_at_the_fermi_level_percent": {"Si 3p": 26, "P 3p": 23, "Ac 6d": 12, "Ac 5f": 1, "the rest": 37}, "states_at_the_fermi_level_per_eV_per_atom_of_its_element": {"Ac 6d": 0.48, "Ac 5f": 0.057, "Si 3p": 0.15, "P 3p": 0.09}}, "ground_state": {"method": "r²SCAN", "program": "our DFT code", "energy_above_hull_meV_per_atom": 20, "magnetic_order": "none"}, "notes_on_the_results": {"notes": ["Part of Si 3p lies far down, among the s bands, which pull its lower mark down to −13.0 eV, and can pull its centre too, which comes out at −6.77 eV, so neither is given as a value.", "Part of Ac 6d lies far down, among the s bands, which pull its lower mark down to −12.0 eV, so that isn't given as a value.", "Within 1.5 eV of the Fermi level the density of states, per eV and atom and averaged over about 0.1 eV, is highest (0.61) at the upper end of that range. Unaveraged, it is under 0.002, as in a gap or a very light band, from about −1.50 to −0.60 eV.", "The remaining notes are on the crystal's structure and ground state.", "The ground state's Fermi level lies about 0.6 eV above a gap of about 0.9 eV, with 1 electron between them for every 18 atoms."]}, "run_times": {"this_property": ["Our DFT code, r²SCAN single point with density of states (18 atoms, 150 k-points, 972-point k-mesh for the density of states): 3.5 min on 16 vCPUs (Intel Xeon)."]}}